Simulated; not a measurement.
{"title": "Ordered monolayers of R–OH (R = phenyl) on bare hexagonal La₂O₃(0001)", "method": "Plane-wave PAW DFT in VASP 6.6.1, at 0 K with no vibrations. rev-vdW-DF2 relaxed the structures, and r²SCAN+rVV10, optB88-vdW and BEEF-vdW are single points on those. The three vdW-DFs use VASP's recommended PAW datasets at 500 eV, and r²SCAN+rVV10 harder ones at 600 eV. The single points have real-space projectors, a dipole correction and on a metal a finer mesh of k-points than the relaxations. Smearing is Gaussian, of 0.15 eV on a metal and otherwise 0.03, and energies are extrapolated to none. At each density, rigid molecules with extended chains were packed from random starts, the learned potential PET-MAD-S with D3 relaxed and varied the best of those, and DFT relaxed the lowest few. The free molecule is the lowest of up to four conformers, with its chain extended. A second search on the potential began from the lowest arrangements of the heads and their protons that it had found with ethyl tails.", "known_errors": "This kind of calculation missed our marks against measured monolayers, each of which was compared at its measured density, or else at the one with the lowest energy per molecule. For 33 layers the change of work function was off by 0.5 to 0.6 eV (69 to 87%, by the functional), mostly too negative, which is about as poor as guessing one value. Only 8 of those were measured from a clean face, and there rev-vdW-DF2 was off by 0.4 eV (56%). The tilts of 22 were off by 23° (109%), mostly too large. The thicknesses of 13 were off by 18%, and the densities of 18 by 19%, both mostly too small. The energies are unchecked. A second, harder search of 55 random layers found a packing over 0.1 eV lower for 3 of them, by up to 0.3 eV (16%). It moved their changes of work function, which depend strongly on the packing, by about 0.14 eV (12%) on average, and by up to 1.6 eV. Finer k-points moved 16 layers' energies by at most 0.02 eV (0.3% on average). The layer is a perfect crystal with at most three molecules in its cell, on a flat face. So small a cell can space the heads unevenly, which overstates a layer's crowding. A real layer has disordered chains, domains and pinholes, and may rebuild the face, as thiolates do on Cu, Ag and Au by binding adatoms. The search started from the stated form of the head, with acidic protons free to move, so another form may be lower. No barrier to forming the layer, or to its falling apart, was calculated. The energies leave out the entropy that a gas loses on binding, and any solvent, so they don't by themselves say which density forms. ", "face": {"name": "bare hexagonal La₂O₃(0001)", "made": "The slab was cut from the bulk crystal, with 2 layers of five planes, of which the lowest is held. Its back is bare and relaxed. It keeps the lattice constants of r²SCAN+rVV10, and was relaxed again in each layer's own cell."}, "molecule": {"formula": "C₆H₆O", "smiles": "Oc1ccccc1", "R": "phenyl"}, "equation": "R–OH → RO* + H*", "notation": "* marks what is on the face, and a negative energy is downhill from the clean face and the gas. The H* is on one of the face's anions. A tilt is from the face's normal, and the thickness runs from the clean face's highest atom to each molecule's highest, both other than H, and is averaged over the cell's molecules. The change of work function is that of the vacuum level over the face, against that under the slab. It leaves out band bending.", "layers": [{"molecules_per_nm²": 4.99, "area_per_molecule_Å²": 20.0, "molecules_in_the_cell": 2, "k_points": "3×3", "energy_of_the_equation_per_molecule_eV": {"rev-vdW-DF2": -1.65, "r²SCAN+rVV10": -1.88, "optB88-vdW": -1.85, "BEEF-vdW": -1.12}, "energy_per_area_in_rev-vdW-DF2_eV_per_nm²": -8.2, "change_of_work_function_eV": {"rev-vdW-DF2": -0.29, "r²SCAN+rVV10": -0.18, "optB88-vdW": -0.28, "BEEF-vdW": -0.18}, "tilt_of_each_tail_degrees": [29, 1], "thickness_Å": 5.0, "each_molecule's_bonds_to_the_face_Å": ["O–La 2.53, O–La 2.54, O–La 2.85, C–La 2.99, C–La 3.16", "O–La 2.53, O–La 2.54, O–La 2.78"], "packings_relaxed_with_the_potential": 303, "DFT's_other_packings_above_it_eV_per_molecule": [0.03, 0.04, 0.04, 0.05], "notes_on_the_results": {"doubts": ["One of the face's O has moved by 1.1 Å under the layer, and the values include that change of the face."]}}, {"molecules_per_nm²": 3.74, "area_per_molecule_Å²": 26.7, "molecules_in_the_cell": 2, "k_points": "2×3", "energy_of_the_equation_per_molecule_eV": {"rev-vdW-DF2": -1.79, "r²SCAN+rVV10": -2.02, "optB88-vdW": -1.98, "BEEF-vdW": -1.44}, "energy_per_area_in_rev-vdW-DF2_eV_per_nm²": -6.7, "change_of_work_function_eV": {"rev-vdW-DF2": -0.73, "r²SCAN+rVV10": -0.66, "optB88-vdW": -0.72, "BEEF-vdW": -0.6}, "tilt_of_each_tail_degrees": [30, 31], "thickness_Å": 4.6, "each_molecule's_bonds_to_the_face_Å": ["O–La 2.51, O–La 2.76, O–La 2.84, C–La 3.26, C–La 3.29", "O–La 2.51, O–La 2.76, O–La 2.84, C–La 3.26, C–La 3.28"], "packings_relaxed_with_the_potential": 311, "DFT's_other_packings_above_it_eV_per_molecule": [0.05, 0.07], "notes_on_the_results": {"doubts": ["One of the face's O has moved by 1.0 Å under the layer, and the values include that change of the face."]}}, {"molecules_per_nm²": 2.99, "area_per_molecule_Å²": 33.4, "molecules_in_the_cell": 2, "k_points": "2×3", "energy_of_the_equation_per_molecule_eV": {"rev-vdW-DF2": -1.67, "r²SCAN+rVV10": -1.89, "optB88-vdW": -1.85, "BEEF-vdW": -1.39}, "energy_per_area_in_rev-vdW-DF2_eV_per_nm²": -5.0, "change_of_work_function_eV": {"rev-vdW-DF2": -0.54, "r²SCAN+rVV10": -0.47, "optB88-vdW": -0.53, "BEEF-vdW": -0.42}, "tilt_of_each_tail_degrees": [38, 33], "thickness_Å": 4.5, "each_molecule's_bonds_to_the_face_Å": ["O–La 2.49, O–La 2.74, O–La 2.85, C–La 3.14, C–La 3.18", "O–La 2.53, O–La 2.74, O–La 2.89, C–La 3.27, C–La 3.27"], "packings_relaxed_with_the_potential": 305, "DFT's_other_packings_above_it_eV_per_molecule": [0.02, 0.05, 0.06, 0.06], "notes_on_the_results": {"doubts": ["One of the face's O has moved by 1.0 Å under the layer, and the values include that change of the face."]}}], "between_the_densities": {"molecules_per_nm²_with_the_lowest_energy_per_molecule": {"rev-vdW-DF2": 3.74, "r²SCAN+rVV10": 3.74, "optB88-vdW": 3.74, "BEEF-vdW": 3.74}, "one_density_is_within_0.05_eV_of_the_lowest_in_every_method": true, "energy_of_each_added_molecule_eV": {"from 2.99 to 3.74 per nm²": {"rev-vdW-DF2": -2.2, "r²SCAN+rVV10": -2.6, "optB88-vdW": -2.5, "BEEF-vdW": -1.6}, "from 3.74 to 4.99 per nm²": {"rev-vdW-DF2": -1.2, "r²SCAN+rVV10": -1.5, "optB88-vdW": -1.5, "BEEF-vdW": -0.2}}, "note": "An added molecule's energy is a small difference between two layers, which magnifies their errors several times."}, "structure_of_one_layer": {"molecules_per_nm²": 4.99, "cell_Å": [[-5.893, -3.402, 0.0], [0.0, -6.805, 0.0], [0.0, 0.0, 36.0]], "atoms_Å": ["O -1.97 -5.67 1.00 held", "La -3.93 -4.54 1.60 held", "O -3.93 -6.80 3.11 held", "La -1.97 -5.67 4.59 held", "O -3.93 -4.54 5.24 held", "O -1.95 -5.62 7.04", "La -3.93 -4.53 7.71", "O -3.52 -6.69 9.05", "La -1.89 -5.49 10.77", "O -4.07 -4.86 11.13", "O -0.00 -2.27 1.00 held", "La -1.97 -1.14 1.60 held", "O -1.97 -3.40 3.11 held", "La -0.00 -2.27 4.59 held", "O -1.97 -1.14 5.24 held", "O 0.03 -2.32 7.07", "La -1.96 -1.16 7.70", "O -2.31 -3.18 9.36", "La -0.34 -2.10 10.96", "O -2.57 -0.89 11.76", "O -3.93 -2.27 1.00 held", "La -0.00 -4.54 1.60 held", "O -0.00 -6.80 3.11 held", "La -3.93 -2.27 4.59 held", "O -0.00 -4.54 5.24 held", "O -3.99 -2.27 7.04", "La -0.01 -4.56 7.72", "O -0.27 -0.24 9.35", "La -4.08 -2.59 10.96", "O 0.25 -4.29 10.23", "O -7.71 -6.95 12.40", "C -7.03 -6.75 13.56", "C -7.68 -6.25 14.71", "C -7.02 -6.23 15.93", "C -5.69 -6.65 16.04", "C -5.00 -7.01 14.89", "C -5.66 -7.04 13.65", "H -8.73 -5.96 14.64", "H -7.56 -5.89 16.82", "H -5.19 -6.65 17.01", "H -3.95 -7.30 14.94", "H -5.12 -7.40 12.77", "O -6.10 -9.92 12.38", "C -6.17 -10.02 13.73", "C -5.07 -10.48 14.46", "C -5.07 -10.44 15.85", "C -6.20 -9.99 16.55", "C -7.33 -9.59 15.83", "C -7.32 -9.61 14.43", "H -4.20 -10.87 13.91", "H -4.19 -10.78 16.40", "H -6.20 -9.95 17.64", "H -8.22 -9.24 16.35", "H -8.19 -9.23 13.89", "H -2.36 -0.88 12.72", "H 1.63 -3.56 9.66"]}, "run_times": ["rev-vdW-DF2 relaxation of a molecule in VASP, with the learned potential PET-MAD-S choosing the steps (13 atoms): 161 s on 32 vCPUs (AMD EPYC).", "single points of a molecule in VASP, in rev-vdW-DF2, optB88-vdW, BEEF-vdW (13 atoms): 359 s on 32 vCPUs (AMD EPYC).", "single points of a molecule in VASP, in r²SCAN+rVV10 (13 atoms): 249 s on 32 vCPUs (AMD EPYC).", "search over packings with the learned potential PET-MAD-S and D3, 21 runs (48 to 76 atoms): 213 to 662 s each on 32 vCPUs (AMD EPYC, Intel Xeon).", "rev-vdW-DF2 relaxation in VASP, with the learned potential PET-MAD-S choosing the steps, 13 runs (56 to 76 atoms): 506 to 1,269 s each on 32 vCPUs (AMD EPYC, Intel Xeon).", "rev-vdW-DF2 relaxation in VASP, with the learned potential PET-MAD-S choosing the steps, 6 runs (30 to 50 atoms): 453 to 3,004 s each on 16 vCPUs (AMD EPYC, Intel Xeon).", "single points in VASP, in rev-vdW-DF2, optB88-vdW, BEEF-vdW, 3 runs (56 to 76 atoms): 1,018 to 2,194 s each on 32 vCPUs (AMD EPYC, Intel Xeon).", "single points in VASP, in r²SCAN+rVV10, 6 runs (30 to 76 atoms): 914 to 2,411 s each on 32 vCPUs (AMD EPYC, Intel Xeon).", "single points in VASP, in rev-vdW-DF2, with spin, 3 runs (56 to 76 atoms): 529 to 810 s each on 32 vCPUs (AMD EPYC).", "single points in VASP, in rev-vdW-DF2, optB88-vdW, BEEF-vdW, 3 runs (30 to 50 atoms): 2,128 to 2,767 s each on 16 vCPUs (AMD EPYC, Intel Xeon)."]}